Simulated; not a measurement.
{"series": "Pd clusters on α-cristobalite SiO₂(101) with 4.9 F per nm²", "what_changes": "the number of atoms", "about": "These values are gathered from the members' own records, and the series may have further members that aren't given here. A pair of members is compared in the methods that have both. The methods disagree on it if two put it in opposite orders, each by more than any stated margin, and it's otherwise too close to tell if one is within that margin. Signs are counted likewise. A percentage is null where the mean size is within the margin. Agreement between methods doesn't show that they're right.", "quantities": [{"quantity": "heaped less flat, for the whole cluster (positive if flat is lower), in eV", "methods_and_checks": ["Slab DFT in our DFT code, on the lowest flat and heaped clusters that a search with learned potentials and DFT found. Each semilocal method relaxed those, and any hybrid's or VASP's values are single points. A positive binding is a gain. One that breaks or much stretches a bond of the slab counts as reacted, and is used only where no other was found, or where most clusters react. A cluster is heaped if an atom sits on top of others, or stands over 1.2 Å above one and clearly further from the slab, so an upright one counts. Any other is called flat, and can be tilted, puckered or even three-dimensional. Either may be a saddle. This method missed our own marks against measurements. In r²SCAN+rVV10, dimers' binding on metals had a median error of 47% (0.09 eV; always guessing the measured median gives 34%), too strong in 6 of 14, with the right sign in 10 of 11 changes over 0.1 eV. Lone atoms' binding, nearly all on metals, had a median error of 26% (0.53 eV; always guessing the measured median gives 15%), too strong in 21 of 26, with the right sign in 48 of 62 changes over 0.1 eV. Whether the flat cluster of six is the lower gave the observed wetting in 50 of 59 pairs, and wrongly said 'wets' in 9 and 'does not wet' in 0, while guessing that metals alone are wetted gets 50. No nitride, silica or passivated face was among these. The search can miss a form's lowest cluster, and the slab, its mesh or a sheet's cell can be too small. A search of twice the effort from another seed, on 25 random pairs whose surface mostly stays intact, ended over 0.1 eV lower for 8 of 129 structures and as much higher for 1 (by at most 1.2 eV, or 11% of that one's binding against free atoms). It found 6 forms that the first hadn't, and missed 3. With a denser mesh (and a metal one layer thicker) or a wider sheet, the binding per atom of 12 clusters of four against free atoms moved by at most 0.09 eV (2%). Heaped less flat moved by at most 0.11 eV (10% of its mean size), but for one case whose new search missed the lowest heap, by 2.0 eV."], "members": [{"member": "2 atoms", "note": "Its own record lists doubts.", "r²SCAN+rVV10": 0.38, "PBEsol": 0.67, "rev-vdW-DF2": 0.34, "HSE06+D3(BJ)": 0.14}, {"member": "3 atoms", "note": "Its flat form's atoms differ in height by 0.8 Å, so that form isn't a level layer. Its own record lists doubts.", "r²SCAN+rVV10": -0.27, "rev-vdW-DF2": -0.19}], "agreement": {"margin": 0.05, "all methods": {"on_each_member's_sign": {"agree": 2, "disagree": 0}, "on_each_pair's_order": {"agree": 1, "disagree": 0}}, "rev-vdW-DF2 against r²SCAN+rVV10": {"on_each_member's_sign": {"agree": 2, "disagree": 0}, "on_each_pair's_order": {"agree": 1, "disagree": 0}, "mean_difference": 0.02, "mean_absolute_difference_as_percent_of_the_mean_size": 18.5, "mean_absolute_difference_in_changes_between_members_as_percent_of_their_mean_size": 18.5}}}, {"quantity": "binding of the last atom, against a lone adatom, in eV", "methods_and_checks": ["Slab DFT in our DFT code, on the lowest flat and heaped clusters that a search with learned potentials and DFT found. Each semilocal method relaxed those, and any hybrid's or VASP's values are single points. A positive binding is a gain. One that breaks or much stretches a bond of the slab counts as reacted, and is used only where no other was found, or where most clusters react. A cluster is heaped if an atom sits on top of others, or stands over 1.2 Å above one and clearly further from the slab, so an upright one counts. Any other is called flat, and can be tilted, puckered or even three-dimensional. Either may be a saddle. This method missed our own marks against measurements. In r²SCAN+rVV10, dimers' binding on metals had a median error of 47% (0.09 eV; always guessing the measured median gives 34%), too strong in 6 of 14, with the right sign in 10 of 11 changes over 0.1 eV. Lone atoms' binding, nearly all on metals, had a median error of 26% (0.53 eV; always guessing the measured median gives 15%), too strong in 21 of 26, with the right sign in 48 of 62 changes over 0.1 eV. Whether the flat cluster of six is the lower gave the observed wetting in 50 of 59 pairs, and wrongly said 'wets' in 9 and 'does not wet' in 0, while guessing that metals alone are wetted gets 50. No nitride, silica or passivated face was among these. The search can miss a form's lowest cluster, and the slab, its mesh or a sheet's cell can be too small. A search of twice the effort from another seed, on 25 random pairs whose surface mostly stays intact, ended over 0.1 eV lower for 8 of 129 structures and as much higher for 1 (by at most 1.2 eV, or 11% of that one's binding against free atoms). It found 6 forms that the first hadn't, and missed 3. With a denser mesh (and a metal one layer thicker) or a wider sheet, the binding per atom of 12 clusters of four against free atoms moved by at most 0.09 eV (2%). Heaped less flat moved by at most 0.11 eV (10% of its mean size), but for one case whose new search missed the lowest heap, by 2.0 eV."], "members": [{"member": "2 atoms", "note": "Its own record lists doubts.", "r²SCAN+rVV10": 0.69, "PBEsol": 0.67, "rev-vdW-DF2": 0.81, "HSE06+D3(BJ)": 0.7}, {"member": "3 atoms", "note": "Its flat form's atoms differ in height by 0.8 Å, so that form isn't a level layer. Its own record lists doubts.", "r²SCAN+rVV10": 1.55, "PBEsol": 1.57, "rev-vdW-DF2": 1.82}, {"member": "4 atoms", "note": "Its own record lists doubts.", "r²SCAN+rVV10": 2.49, "PBEsol": 2.36, "rev-vdW-DF2": 2.34}, {"member": "5 atoms", "note": "Its own record lists doubts.", "r²SCAN+rVV10": 1.62, "PBEsol": 1.75, "rev-vdW-DF2": 1.8}, {"member": "6 atoms", "note": "Its own record lists doubts.", "r²SCAN+rVV10": 2.04, "PBEsol": 2.14, "rev-vdW-DF2": 2.13}], "agreement": {"margin": 0.05, "all methods": {"on_each_member's_sign": {"agree": 5, "disagree": 0}, "on_each_pair's_order": {"agree": 9, "disagree": 0, "too_close_to_tell": 1}}, "PBEsol against r²SCAN+rVV10": {"on_each_member's_sign": {"agree": 5, "disagree": 0}, "on_each_pair's_order": {"agree": 10, "disagree": 0}, "mean_difference": 0.02, "mean_absolute_difference_as_percent_of_the_mean_size": 4.8, "mean_absolute_difference_in_changes_between_members_as_percent_of_their_mean_size": 15.6}, "rev-vdW-DF2 against r²SCAN+rVV10": {"on_each_member's_sign": {"agree": 5, "disagree": 0}, "on_each_pair's_order": {"agree": 9, "disagree": 0, "too_close_to_tell": 1}, "mean_difference": 0.102, "mean_absolute_difference_as_percent_of_the_mean_size": 9.7, "mean_absolute_difference_in_changes_between_members_as_percent_of_their_mean_size": 22.7}}}, {"quantity": "energy per atom over the bulk metal, in eV", "methods_and_checks": ["Slab DFT in our DFT code, on the lowest flat and heaped clusters that a search with learned potentials and DFT found. Each semilocal method relaxed those, and any hybrid's or VASP's values are single points. A positive binding is a gain. One that breaks or much stretches a bond of the slab counts as reacted, and is used only where no other was found, or where most clusters react. A cluster is heaped if an atom sits on top of others, or stands over 1.2 Å above one and clearly further from the slab, so an upright one counts. Any other is called flat, and can be tilted, puckered or even three-dimensional. Either may be a saddle. This method missed our own marks against measurements. In r²SCAN+rVV10, dimers' binding on metals had a median error of 47% (0.09 eV; always guessing the measured median gives 34%), too strong in 6 of 14, with the right sign in 10 of 11 changes over 0.1 eV. Lone atoms' binding, nearly all on metals, had a median error of 26% (0.53 eV; always guessing the measured median gives 15%), too strong in 21 of 26, with the right sign in 48 of 62 changes over 0.1 eV. Whether the flat cluster of six is the lower gave the observed wetting in 50 of 59 pairs, and wrongly said 'wets' in 9 and 'does not wet' in 0, while guessing that metals alone are wetted gets 50. No nitride, silica or passivated face was among these. The search can miss a form's lowest cluster, and the slab, its mesh or a sheet's cell can be too small. A search of twice the effort from another seed, on 25 random pairs whose surface mostly stays intact, ended over 0.1 eV lower for 8 of 129 structures and as much higher for 1 (by at most 1.2 eV, or 11% of that one's binding against free atoms). It found 6 forms that the first hadn't, and missed 3. With a denser mesh (and a metal one layer thicker) or a wider sheet, the binding per atom of 12 clusters of four against free atoms moved by at most 0.09 eV (2%). Heaped less flat moved by at most 0.11 eV (10% of its mean size), but for one case whose new search missed the lowest heap, by 2.0 eV."], "members": [{"member": "2 atoms", "note": "Its own record lists doubts.", "r²SCAN+rVV10": 3.13, "PBEsol": 3.18, "rev-vdW-DF2": 3.02}, {"member": "3 atoms", "note": "Its flat form's atoms differ in height by 0.8 Å, so that form isn't a level layer. Its own record lists doubts.", "r²SCAN+rVV10": 2.73, "PBEsol": 2.76, "rev-vdW-DF2": 2.55}, {"member": "4 atoms", "note": "Its own record lists doubts.", "r²SCAN+rVV10": 2.29, "PBEsol": 2.36, "rev-vdW-DF2": 2.18}, {"member": "5 atoms", "note": "Its own record lists doubts.", "r²SCAN+rVV10": 2.21, "PBEsol": 2.24, "rev-vdW-DF2": 2.07}, {"member": "6 atoms", "note": "Its own record lists doubts.", "r²SCAN+rVV10": 2.08, "PBEsol": 2.1, "rev-vdW-DF2": 1.94}], "agreement": {"margin": 0.04, "all methods": {"on_each_member's_sign": {"agree": 5, "disagree": 0}, "on_each_pair's_order": {"agree": 10, "disagree": 0}}, "PBEsol against r²SCAN+rVV10": {"on_each_member's_sign": {"agree": 5, "disagree": 0}, "on_each_pair's_order": {"agree": 10, "disagree": 0}, "mean_difference": 0.04, "mean_absolute_difference_as_percent_of_the_mean_size": 1.6, "mean_absolute_difference_in_changes_between_members_as_percent_of_their_mean_size": 4.6}, "rev-vdW-DF2 against r²SCAN+rVV10": {"on_each_member's_sign": {"agree": 5, "disagree": 0}, "on_each_pair's_order": {"agree": 10, "disagree": 0}, "mean_difference": -0.136, "mean_absolute_difference_as_percent_of_the_mean_size": 5.5, "mean_absolute_difference_in_changes_between_members_as_percent_of_their_mean_size": 6.5}}}]}